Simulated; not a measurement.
{"formula": "ZrNi15In4", "space_group": "P4/mmm", "property": "Bader charges", "method": {"name": "r²SCAN, with Bader's analysis of the density", "program": "our DFT code", "known_error": "In our tests on over 100 crystals, our DFT code's and VASP's mean charges of an element differed by 0.01 e in the median, and by about 0.3 e at most, in perchlorates, where our DFT code's match a calculation with all the electrons."}, "notes": ["Sites are numbered by element in the order of the structure's list, and are given only where an element's atoms differ by 0.05 e or more.", "A Bader charge is not an oxidation state: in a salt it's usually smaller, and in an alloy it also counts how the atoms share the space.", "Our own script averages the atoms' charges, and gives any maximum of the density on a bond between two like atoms of a non-metal or metalloid to those atoms.", "Electrons between the atoms, as in an electride, count as an atom's unless the density has a maximum there."], "caution": "The crystal's structure or ground state is in some doubt; see the notes after the results.", "structure": {"cell": {"a": 3.706, "c": 18.45}, "sites": [["Zr", "1a", 0, 0, 0], ["Ni", "1c", 0.5, 0.5, 0], ["Ni", "2e", 0, 0.5, 0.5], ["Ni", "2h", 0.5, 0.5, 0.2004], ["Ni", "2h", 0.5, 0.5, 0.3996], ["Ni", "4i", 0, 0.5, 0.1002], ["Ni", "4i", 0, 0.5, 0.3], ["In", "2g", 0, 0, 0.2004], ["In", "2g", 0, 0, 0.4]], "relaxed_in": "r²SCAN", "starting_structure": "a guess, made by putting other elements into a known structure and scaling its cell"}, "values": {"mean_charges_e": {"Zr": 1.57, "Ni": -0.25, "In": 0.54}, "charges_of_unlike_sites_e": {"Ni1": -0.5, "Ni2": -0.18, "Ni3": -0.18, "Ni4": -0.18, "Ni5": -0.36, "Ni6": -0.18}, "mean_basin_volumes_Å3": {"Zr": 11.9, "Ni": 12.3, "In": 14.1}}, "ground_state": {"method": "r²SCAN", "program": "our DFT code", "energy_above_hull_meV_per_atom": 60, "magnetic_order": "ferromagnetic", "kind_of_order_is_decided_in_this_method": false}, "notes_on_the_results": {"notes": ["The remaining notes are on the crystal's structure and ground state.", "The magnetic order is undecided, since the lowest states are too close to rank with confidence. DFT often gives a metal weak moments that the real one lacks, so this one's may not be real."]}, "run_times": {"this_property": ["Our DFT code, r²SCAN single point with Bader charges (20 atoms, 900 k-points, spin-polarised): 3.7 min on 16 vCPUs (Intel Xeon)."]}}